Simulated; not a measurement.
{"material": "P6₃/mmc Tc(10-10) on C2/c Y₂SiO₅(20-1)", "family": "metals on semiconductors and insulators", "design": {"substrate": "Y2SiO5", "film": "Tc", "fit": 1}, "method": "One abrupt interface between two stoichiometric slabs in vacuum, at 0 K, with the film strained to the substrate. Indices are on the axes of each space group's standard setting. Each crystal was relaxed beforehand in r²SCAN+rVV10 in VASP. The learned potential PET-MAD ranked its faces and endings, and with D3 chose the arrangement, and but for magnetic metals and some other magnets set the film's thinning and inner displacements and each slab's far face, which DFT holds as they are. r²SCAN+rVV10 in our DFT code (PAW, 480 eV, dipole correction) relaxed up to 6 Å on each side of the interface, and the same atoms of each slab alone, for up to three pairs of endings. The values are those of the pair with the highest work of separation less the cost of its two cuts, which is the potential's less what the bare slabs gain in DFT. Band edges are those of the unstrained bulk crystals in HSE06, plus any spin–orbit shift from r²SCAN in VASP, lined up by the atoms' potentials in each slab's middle, and followed to the interface along any field there.", "check_against_measurements": {"summary": "The barriers were compared with published measurements on 249 pairs, whatever face was measured and with a pair's two barriers related by its measured gap, and were 0.45 eV off for electrons and 0.53 for holes (root mean square), with the largest misses on wide gaps. Their differences between two substrates under one metal beat predicting none, though for electrons only narrowly without the gaps of over 5 eV, but those between two metals on one substrate didn't: they were 0.44 eV off against 0.38, though 70% of those measured at 0.2 eV or more had the right sign. The works were compared with those of 62 pairs, mostly from liquid drops on ceramics or glass and then raised by 28% (the median by which the solid metals' calculated surface energies exceed their liquids' measured surface tensions), and were 0.76 J/m² too high on average, most of all on nitrides, SiC and diamond, and their differences were worse than predicting none (1.04 against 0.54 J/m²). The dipole is unchecked. Where two metals' barriers were calculated to differ by 0.65 eV or more, the measured difference was typically a third of that, so a ranking of metals is the calculation's, and may not hold in real contacts. The 25 electron barriers that were calculated at 0.6 eV or less, with 1.5 eV or more for holes, were 0.5 eV too low on average. About a fifth of the library was added after this comparison: most of its magnets, ordered alloys and semimetals, every crystal of over 24 atoms, and those with Pr, Nd or a noble gas. Eleven electron barriers with those metals, seven of them Cr's, were then 0.77 eV off, or 0.43 without Cr on BN, which was 2.2 eV too low. Three more were stopped unfinished.", "properties": {"electron barrier": {"bar": "missed, with an error in a change of substrate of 0.63 eV, against a bar of 0.40 and 1.31 for predicting no change", "least_change_taken_as_resolved": "0.65 eV"}, "hole barrier": {"bar": "missed, with an error in a change of substrate of 0.80 eV, against a bar of 0.40 and 1.71 for predicting no change", "least_change_taken_as_resolved": "0.8 eV"}}, "failed": {"a barrier's change between two metals on one substrate": "an error of 0.44 eV, against a bar of 0.40 and 0.38 for predicting no change", "work of separation": "an error in a change of 1.04 J/m², against a bar of 0.45 and 0.54 for predicting no change"}}, "known_limit": "Against measurements of liquid metals on crystals with a gap, this method's works of separation did worse than predicting no change. They are those of ideal, clean faces, and can be many times the measured ones, above all on diamond, SiC and nitrides. Our DFT code often warns that a k-mesh, which is shifted off Γ, lacks the crystal's symmetry. For 107 bulk crystals with that warning, the HSE06 gaps were within 0.1 eV of VASP's. Its effect on the slabs is untested.", "warnings": ["Only those faces of Y₂SiO₅ that have small cells were tried, so it may have one of lower energy.", "Nothing tests how far the two crystals would react in time, or whether this interface could be grown. Other faces, endings or oxygen contents can give very different values."], "substrate": {"formula": "Y2SiO5", "space_group": "C2/c", "lattice_lengths_A": [14.412, 6.704, 10.377], "face": "(20-1)", "cells_in_the_ending": 1, "outer_planes_before_relaxing": "O, YO at 1.0 Å, YSiO₂ at 1.5 Å, O at 1.6 Å", "on_the_relaxed_bare_face": "each element's outermost atom lies at a depth of 0.0 Å for O, 0.9 Å for Y and 1.1 Å for Si", "hse06_gap_eV": 6.56, "r2scan_rvv10_gap_without_spin_orbit_coupling_eV": 5.42, "spin_orbit_coupling_included": true, "bare_ionisation_energy_eV": 7.45, "bare_electron_affinity_eV": 0.89}, "film": {"formula": "Tc", "space_group": "P6_3/mmc", "lattice_lengths_A": [2.733, 2.733, 4.377], "face": "(10-10)", "cells_in_the_ending": 1, "outer_planes_before_relaxing": "Tc, Tc at 0.8 Å, Tc at 2.4 Å", "note": "The lattice lengths are the unstrained crystal's, and the bare levels the strained film's.", "bare_work_function_eV": 4.58}, "fit": "5 cells of Tc(10-10) on 1 of Y₂SiO₅(20-1), with [2-423] along [010], in 59.9 Å² and 146 atoms; the film is strained by +4.7% and −4.4% in the plane and +0.6% along its normal", "values": {"electron_barrier_eV": 2.09, "hole_barrier_eV": 4.47, "work_of_separation_J_per_m2": 1.75, "shortest_distance_across_A": 2.02, "interface_dipole_eV": 1.6}, "standard_errors": {}, "definitions": {"electron_barrier_eV": "The substrate's conduction edge less the Fermi level.", "hole_barrier_eV": "The Fermi level less the substrate's valence edge.", "work_of_separation_J_per_m2": "The energy to part the interface into two relaxed slabs, with the film still strained.", "shortest_distance_across_A": "The shortest distance between an atom of the substrate and one of the film.", "interface_dipole_eV": "How far joining raises the film's levels against the substrate's, from where a common vacuum level puts them."}, "search": ["the learned potential PET-MAD, with D3's dispersion, relaxed 32 placings, and has a work of separation of 1.93 J/m² for this one", "Y₂SiO₅ ends, before relaxing and in one cell of its face, in O, YO at 1.0 Å, YSiO₂ at 1.5 Å, O at 1.6 Å", "Tc ends, before relaxing and in one cell of its face, in Tc, Tc at 0.8 Å, Tc at 2.4 Å"], "other_endings": [], "bonding": "shortest distance across 2.02 Å (Tc–O, the film's atom first); contacts within 1.17 times their covalent radii and 0.7 Å of both atoms' shortest: Tc–O 10.0 per nm² at 2.02–2.43 Å, Tc–Y 3.3 per nm² at 3.09–3.22 Å", "structure": {"cell_A": [[6.704, 0.0, 0.0], [-3.352, 8.938, 0.0], [0.0, 0.0, 46.08]], "symbols": "O O Y O Si Y O O O O Y Si O Y O O O O Y O Si Y O O O O Y Si O Y O O O O Y O Si Y O O O O Y Si O Y O O O O Y O Si Y O O O O Y Si O Y O O O O Y O Si Y O O O O Y Si O Y O O O O Y O Si Y O O O O Y Si O Y O O Tc Tc Tc Tc Tc Tc Tc Tc Tc Tc Tc Tc Tc Tc Tc Tc Tc Tc Tc Tc Tc Tc Tc Tc Tc Tc Tc Tc Tc Tc Tc Tc Tc Tc Tc Tc Tc Tc Tc Tc Tc Tc Tc Tc Tc Tc Tc Tc Tc Tc", "substrate_atoms": 96, "positions_from_the_learned_potential_A": [[3.13, 0.92, 6.98], [0.35, 5.81, 7.53], [-1.75, 5.24, 7.91], [-1.77, 7.51, 7.93], [2.76, 1.95, 8.13], [0.36, 7.99, 8.1], [2.53, 8.72, 8.35], [3.58, 3.39, 8.01], [3.18, 6.13, 8.95], [3.43, 1.19, 9.46], [5.62, 1.94, 8.99], [3.66, 7.71, 8.92], [1.22, 2.35, 8.6], [1.45, 4.76, 9.08], [-0.76, 4.15, 9.46], [0.81, 6.86, 10.08], [-2.51, 8.21, 10.37], [-0.61, 1.83, 11.03], [1.71, 1.26, 11.17], [1.45, 3.86, 11.35], [0.59, 7.22, 11.63], [-0.81, 4.04, 11.7], [3.84, 4.97, 11.8], [-0.07, 8.68, 11.91], [3.36, 2.42, 12.26], [-0.44, 6.15, 12.29], [-2.5, 7.12, 12.37], [2.74, 3.92, 12.39], [1.94, 7.29, 12.58], [5.06, 0.92, 12.78], [0.65, 0.38, 12.98], [-0.98, 2.97, 13.65], [2.37, 4.36, 13.9], [4.0, 6.96, 14.56], [1.71, 6.41, 14.77], [5.29, 0.04, 14.96], [-0.61, 3.41, 15.16], [0.85, 0.22, 15.17], [2.91, 1.18, 15.26], [0.01, 4.91, 15.29], [-0.01, 7.56, 15.8], [0.44, 2.36, 15.83], [2.5, 3.32, 15.91], [3.96, 0.13, 15.93], [4.77, 3.5, 16.12], [-1.71, 6.06, 16.32], [2.7, 5.52, 16.52], [-2.37, 8.11, 17.19], [4.33, 0.57, 17.44], [2.7, 3.16, 18.1], [4.99, 2.62, 18.31], [-1.94, 5.18, 18.5], [-2.74, 8.55, 18.7], [2.5, 5.36, 18.71], [0.44, 6.33, 18.8], [-0.01, 1.12, 18.83], [0.01, 3.77, 19.33], [2.91, 7.5, 19.37], [0.85, 8.47, 19.45], [-0.61, 5.27, 19.47], [-1.41, 8.64, 19.66], [1.71, 2.27, 19.86], [4.0, 1.73, 20.06], [2.37, 4.32, 20.73], [-0.98, 5.71, 20.98], [0.65, 8.31, 21.64], [-1.64, 7.76, 21.85], [1.94, 1.39, 22.04], [2.74, 4.75, 22.23], [4.2, 1.55, 22.25], [-0.44, 2.54, 22.42], [3.41, 6.22, 22.4], [3.32, 8.91, 22.81], [3.74, 3.68, 22.96], [-0.88, 4.69, 22.99], [0.62, 1.45, 23.02], [1.4, 4.87, 23.16], [1.65, 7.4, 23.34], [-0.64, 6.89, 23.63], [4.34, 0.46, 24.31], [1.03, 1.82, 24.53], [-0.5, 4.55, 25.17], [1.73, 3.9, 25.26], [1.49, 6.54, 25.55], [4.05, 0.9, 25.83], [-0.77, 6.69, 25.8], [-2.83, 7.76, 25.78], [3.32, 2.36, 25.93], [3.63, 5.16, 25.93], [-0.27, 8.76, 26.59], [0.98, 0.88, 26.67], [2.92, 6.58, 26.3], [5.41, 1.15, 26.71], [5.09, 3.53, 26.78], [0.66, 3.07, 26.98], [2.76, 6.62, 27.91], [2.93, 2.12, 39.1], [2.6, 4.81, 38.4], [3.93, 3.01, 36.88], [3.6, 5.72, 36.04], [2.93, 2.14, 34.47], [2.6, 4.82, 33.65], [3.94, 3.04, 32.1], [3.63, 5.68, 31.28], [2.95, 2.16, 29.74], [2.66, 4.81, 29.05], [4.94, 3.91, 39.1], [-2.09, 6.6, 38.4], [-0.76, 4.8, 36.88], [-1.09, 7.5, 36.04], [4.94, 3.92, 34.47], [-2.09, 6.61, 33.65], [-0.73, 4.84, 32.09], [-1.09, 7.51, 31.22], [4.97, 3.89, 29.78], [-2.05, 6.58, 29.01], [0.92, 0.33, 39.1], [0.59, 3.03, 38.4], [1.92, 1.22, 36.88], [1.59, 3.93, 36.04], [0.92, 0.35, 34.47], [0.58, 3.03, 33.65], [1.94, 1.27, 32.07], [1.59, 3.92, 31.26], [0.94, 0.37, 29.76], [0.63, 3.06, 28.99], [2.26, 7.48, 39.1], [5.28, 1.24, 38.4], [3.26, 8.37, 36.88], [-0.42, 2.14, 36.04], [2.26, 7.5, 34.47], [5.27, 1.23, 33.64], [3.26, 8.41, 32.07], [-0.43, 2.1, 31.25], [2.22, 7.51, 29.76], [5.29, 1.19, 28.96], [0.25, 5.7, 39.1], [-0.08, 8.39, 38.4], [1.25, 6.59, 36.88], [4.27, 0.35, 36.04], [0.25, 5.71, 34.47], [-0.09, 8.39, 33.64], [1.26, 6.64, 32.06], [4.28, 0.29, 31.18], [0.21, 5.72, 29.73], [-0.14, 8.41, 28.85]], "relaxed_positions_A": [[3.13, 0.92, 6.98], [0.35, 5.81, 7.53], [-1.75, 5.24, 7.91], [-1.77, 7.51, 7.93], [2.76, 1.95, 8.13], [0.36, 7.99, 8.1], [2.53, 8.72, 8.35], [3.58, 3.39, 8.01], [3.18, 6.13, 8.95], [3.43, 1.19, 9.46], [5.62, 1.94, 8.99], [3.66, 7.71, 8.92], [1.22, 2.35, 8.6], [1.45, 4.76, 9.08], [-0.76, 4.15, 9.46], [0.81, 6.86, 10.08], [-2.51, 8.21, 10.37], [-0.61, 1.83, 11.03], [1.71, 1.26, 11.17], [1.45, 3.86, 11.35], [0.59, 7.22, 11.63], [-0.81, 4.04, 11.7], [3.84, 4.97, 11.8], [-0.07, 8.68, 11.91], [3.36, 2.42, 12.26], [-0.44, 6.15, 12.29], [-2.5, 7.12, 12.37], [2.74, 3.92, 12.39], [1.94, 7.29, 12.58], [5.06, 0.92, 12.78], [0.65, 0.38, 12.98], [-0.98, 2.97, 13.65], [2.37, 4.36, 13.9], [4.0, 6.96, 14.56], [1.71, 6.41, 14.77], [5.29, 0.04, 14.96], [-0.61, 3.41, 15.16], [0.85, 0.22, 15.17], [2.91, 1.18, 15.26], [0.01, 4.91, 15.29], [-0.01, 7.56, 15.8], [0.44, 2.36, 15.83], [2.5, 3.32, 15.91], [3.96, 0.13, 15.93], [4.77, 3.5, 16.12], [-1.71, 6.06, 16.32], [2.7, 5.52, 16.52], [-2.37, 8.11, 17.19], [4.33, 0.57, 17.44], [2.7, 3.16, 18.1], [4.99, 2.62, 18.31], [-1.94, 5.18, 18.5], [-2.74, 8.55, 18.7], [2.5, 5.36, 18.71], [0.44, 6.33, 18.8], [-0.01, 1.12, 18.83], [0.01, 3.77, 19.33], [2.91, 7.5, 19.37], [0.85, 8.47, 19.45], [-0.61, 5.27, 19.47], [-1.41, 8.64, 19.66], [1.71, 2.27, 19.86], [4.0, 1.73, 20.06], [2.37, 4.32, 20.73], [-0.98, 5.71, 20.98], [0.65, 8.31, 21.64], [-1.64, 7.76, 21.85], [1.94, 1.39, 22.04], [2.74, 4.75, 22.23], [4.21, 1.54, 22.27], [-0.44, 2.55, 22.38], [3.39, 6.24, 22.38], [3.3, 8.93, 22.79], [3.76, 3.68, 22.92], [-0.88, 4.69, 23.0], [0.6, 1.47, 23.01], [1.4, 4.87, 23.17], [1.65, 7.4, 23.37], [-0.65, 6.89, 23.62], [4.34, 0.46, 24.3], [0.98, 1.85, 24.53], [-0.53, 4.55, 25.17], [1.69, 3.92, 25.29], [1.45, 6.53, 25.56], [4.01, 0.92, 25.82], [-0.82, 6.7, 25.78], [-2.89, 7.78, 25.72], [3.31, 2.39, 25.86], [3.61, 5.18, 25.93], [-0.35, 8.78, 26.54], [0.91, 0.88, 26.64], [2.89, 6.59, 26.31], [5.35, 1.15, 26.73], [5.06, 3.53, 26.78], [0.62, 3.05, 27.01], [2.76, 6.65, 27.92], [2.92, 2.15, 39.15], [2.59, 4.84, 38.45], [3.93, 3.04, 36.93], [3.59, 5.74, 36.09], [2.92, 2.16, 34.52], [2.58, 4.83, 33.68], [3.93, 3.08, 32.16], [3.59, 5.7, 31.32], [2.93, 2.24, 29.81], [2.64, 4.83, 29.09], [4.93, 3.94, 39.15], [-2.1, 6.63, 38.45], [-0.76, 4.83, 36.93], [-1.1, 7.53, 36.09], [4.93, 3.95, 34.52], [-2.1, 6.62, 33.69], [-0.75, 4.89, 32.13], [-1.12, 7.49, 31.27], [4.93, 3.93, 29.85], [-2.05, 6.52, 29.03], [0.91, 0.36, 39.15], [0.58, 3.05, 38.45], [1.92, 1.25, 36.93], [1.58, 3.96, 36.09], [0.91, 0.38, 34.52], [0.56, 3.03, 33.7], [1.92, 1.3, 32.14], [1.58, 3.88, 31.34], [0.94, 0.45, 29.83], [0.59, 3.12, 29.03], [2.25, 7.51, 39.15], [5.27, 1.27, 38.45], [3.26, 8.4, 36.93], [-0.43, 2.17, 36.09], [2.25, 7.53, 34.52], [5.26, 1.24, 33.68], [3.23, 8.45, 32.12], [-0.44, 2.11, 31.27], [2.21, 7.56, 29.81], [5.24, 1.2, 29.02], [0.24, 5.72, 39.15], [-0.09, 8.42, 38.45], [1.25, 6.61, 36.93], [4.26, 0.38, 36.09], [0.24, 5.74, 34.52], [-0.08, 8.38, 33.67], [1.24, 6.64, 32.12], [4.25, 0.32, 31.22], [0.2, 5.72, 29.8], [-0.26, 8.47, 28.95]], "largest_force_eV_per_A": 0.078}, "run_times": ["structure search with the learned potential PET-MAD and D3 (146 atoms): 329 s on 16 vCPUs (AMD EPYC).", "r²SCAN+rVV10 potentials and edges of a bulk crystal in our DFT code (32 atoms): 22 s on 16 vCPUs (Intel Xeon).", "HSE06 band edges of a bulk crystal in our DFT code (32 atoms): 7 s on 60 vCPUs (AMD EPYC).", "r²SCAN+rVV10 relaxation of a slab in our DFT code, 3 runs (50 to 146 atoms): 49 to 563 s each on 16 vCPUs (Intel Xeon).", "r²SCAN+rVV10 single point of a slab in our DFT code (146 atoms): 229 s on 60 vCPUs (Intel Xeon).", "r²SCAN+rVV10 single point of a slab in our DFT code, 2 runs (50 to 96 atoms): 38 to 143 s each on 16 vCPUs (Intel Xeon)."]}